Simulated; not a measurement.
{"material": "Immm Ti₃B₄(001) on Fm-3m Na₂S(110)", "family": "metals on semiconductors and insulators", "design": {"substrate": "Na2S", "film": "Ti3B4", "fit": 1}, "method": "One abrupt interface between two stoichiometric slabs in vacuum, at 0 K, with the film strained to the substrate. Indices are on the axes of each space group's standard setting. Each crystal was relaxed beforehand in r²SCAN+rVV10 in VASP. The learned potential PET-MAD ranked its faces and endings, and with D3 chose the arrangement, and but for magnetic metals and some other magnets set the film's thinning and inner displacements and each slab's far face, which DFT holds as they are. r²SCAN+rVV10 in our DFT code (PAW, 480 eV, dipole correction) relaxed up to 6 Å on each side of the interface, and the same atoms of each slab alone, for up to three pairs of endings. The values are those of the pair with the highest work of separation less the cost of its two cuts, which is the potential's less what the bare slabs gain in DFT. Band edges are those of the unstrained bulk crystals in HSE06, plus any spin–orbit shift from r²SCAN in VASP, lined up by the atoms' potentials in each slab's middle, and followed to the interface along any field there.", "check_against_measurements": {"summary": "The barriers were compared with published measurements on 249 pairs, whatever face was measured and with a pair's two barriers related by its measured gap, and were 0.45 eV off for electrons and 0.53 for holes (root mean square), with the largest misses on wide gaps. Their differences between two substrates under one metal beat predicting none, though for electrons only narrowly without the gaps of over 5 eV, but those between two metals on one substrate didn't: they were 0.44 eV off against 0.38, though 70% of those measured at 0.2 eV or more had the right sign. The works were compared with those of 62 pairs, mostly from liquid drops on ceramics or glass and then raised by 28% (the median by which the solid metals' calculated surface energies exceed their liquids' measured surface tensions), and were 0.76 J/m² too high on average, most of all on nitrides, SiC and diamond, and their differences were worse than predicting none (1.04 against 0.54 J/m²). The dipole is unchecked. Where two metals' barriers were calculated to differ by 0.65 eV or more, the measured difference was typically a third of that, so a ranking of metals is the calculation's, and may not hold in real contacts. The 25 electron barriers that were calculated at 0.6 eV or less, with 1.5 eV or more for holes, were 0.5 eV too low on average. About a fifth of the library was added after this comparison: most of its magnets, ordered alloys and semimetals, every crystal of over 24 atoms, and those with Pr, Nd or a noble gas. Eleven electron barriers with those metals, seven of them Cr's, were then 0.77 eV off, or 0.43 without Cr on BN, which was 2.2 eV too low. Three more were stopped unfinished.", "properties": {"electron barrier": {"bar": "missed, with an error in a change of substrate of 0.63 eV, against a bar of 0.40 and 1.31 for predicting no change", "least_change_taken_as_resolved": "0.65 eV"}, "hole barrier": {"bar": "missed, with an error in a change of substrate of 0.80 eV, against a bar of 0.40 and 1.71 for predicting no change", "least_change_taken_as_resolved": "0.8 eV"}}, "failed": {"a barrier's change between two metals on one substrate": "an error of 0.44 eV, against a bar of 0.40 and 0.38 for predicting no change", "work of separation": "an error in a change of 1.04 J/m², against a bar of 0.45 and 0.54 for predicting no change"}}, "known_limit": "Against measurements of liquid metals on crystals with a gap, this method's works of separation did worse than predicting no change. They are those of ideal, clean faces, and can be many times the measured ones, above all on diamond, SiC and nitrides. Our DFT code often warns that a k-mesh, which is shifted off Γ, lacks the crystal's symmetry. For 107 bulk crystals with that warning, the HSE06 gaps were within 0.1 eV of VASP's. Its effect on the slabs is untested.", "warnings": ["Nothing tests how far the two crystals would react in time, or whether this interface could be grown. Other faces, endings or oxygen contents can give very different values."], "substrate": {"formula": "Na2S", "space_group": "Fm-3m", "lattice_lengths_A": [6.476, 6.476, 6.476], "face": "(110)", "cells_in_the_ending": 1, "outer_planes_before_relaxing": "Na₂S, Na₂S at 2.3 Å", "on_the_relaxed_bare_face": "each element's outermost atom lies at a depth of 0.0 Å for Na and 0.0 Å for S", "hse06_gap_eV": 3.59, "r2scan_rvv10_gap_without_spin_orbit_coupling_eV": 3.07, "spin_orbit_coupling_included": false, "bare_ionisation_energy_eV": 5.49, "bare_electron_affinity_eV": 1.91}, "film": {"formula": "Ti3B4", "space_group": "Immm", "lattice_lengths_A": [3.033, 3.254, 13.715], "face": "(001)", "cells_in_the_ending": 1, "outer_planes_before_relaxing": "Ti, B at 0.7 Å, B at 1.7 Å, Ti at 2.5 Å", "on_the_relaxed_bare_face": "each element's outermost atom lies at a depth of 0.0 Å for Ti and 0.7 Å for B", "note": "The lattice lengths are the unstrained crystal's, and the bare levels the strained film's.", "bare_work_function_eV": 3.83}, "fit": "6 cells of Ti₃B₄(001) on 2 of Na₂S(110), with [010] along [001], in 59.3 Å² and 132 atoms; the film is strained by +0.6% and −0.5% in the plane and +0.2% along its normal", "values": {"electron_barrier_eV": 0.44, "hole_barrier_eV": 3.14, "work_of_separation_J_per_m2": 1.03, "shortest_distance_across_A": 2.52, "interface_dipole_eV": 1.48}, "standard_errors": {}, "definitions": {"electron_barrier_eV": "The substrate's conduction edge less the Fermi level.", "hole_barrier_eV": "The Fermi level less the substrate's valence edge.", "work_of_separation_J_per_m2": "The energy to part the interface into two relaxed slabs, with the film still strained.", "shortest_distance_across_A": "The shortest distance between an atom of the substrate and one of the film.", "interface_dipole_eV": "How far joining raises the film's levels against the substrate's, from where a common vacuum level puts them."}, "search": ["the learned potential PET-MAD, with D3's dispersion, relaxed 32 placings, and has a work of separation of 1.39 J/m² for this one", "Na₂S ends, before relaxing and in one cell of its face, in Na₂S, Na₂S at 2.3 Å", "Ti₃B₄ ends, before relaxing and in one cell of its face, in Ti, B at 0.7 Å, B at 1.7 Å, Ti at 2.5 Å"], "other_endings": [], "bonding": "shortest distance across 2.52 Å (Ti–S, the film's atom first); contacts within 1.17 times their covalent radii and 0.7 Å of both atoms' shortest: Ti–S 5.1 per nm² at 2.52–2.69 Å, Ti–Na 20.2 per nm² at 3.22–3.73 Å", "structure": {"cell_A": [[0.0, 6.476, 0.0], [-9.158, 0.0, 0.0], [0.0, 0.0, 44.8]], "symbols": "Na Na S Na Na S Na Na S Na Na S Na Na S Na Na S Na Na S Na Na S Na Na S Na Na S Na Na S Na Na S Na Na S Na Na S Na Na S Na Na S Ti B B Ti B B Ti Ti B B Ti B B Ti Ti B B Ti B B Ti Ti B B Ti B B Ti Ti B B Ti B B Ti Ti B B Ti B B Ti Ti B B Ti B B Ti Ti B B Ti B B Ti Ti B B Ti B B Ti Ti B B Ti B B Ti Ti B B Ti B B Ti Ti B B Ti B B Ti", "substrate_atoms": 48, "positions_from_the_learned_potential_A": [[-4.58, 4.72, 7.3], [-4.58, 1.75, 7.29], [-2.28, 3.24, 7.32], [-2.29, 1.63, 9.55], [-2.29, 4.85, 9.55], [-4.58, 0.0, 9.47], [-4.58, 4.86, 11.82], [-4.58, 1.62, 11.82], [-2.29, 3.24, 11.82], [-2.29, 1.62, 14.11], [-2.29, 4.86, 14.11], [-4.58, 0.0, 14.11], [-4.58, 4.86, 16.4], [-4.58, 1.62, 16.4], [-2.29, 3.24, 16.4], [-2.29, 1.62, 18.69], [-2.29, 4.86, 18.69], [-4.58, 0.0, 18.69], [-4.59, 4.81, 20.85], [-4.59, 1.65, 20.86], [-2.29, 3.23, 20.97], [-2.44, 1.63, 23.16], [-2.44, 4.82, 23.17], [-4.59, 6.47, 23.09], [-9.15, 4.72, 7.3], [-9.16, 1.75, 7.29], [-6.86, 3.24, 7.32], [-6.87, 1.63, 9.55], [-6.87, 4.85, 9.55], [-0.0, 0.0, 9.47], [-9.16, 4.86, 11.82], [0.0, 1.62, 11.82], [-6.87, 3.24, 11.82], [-6.87, 1.62, 14.11], [-6.87, 4.86, 14.11], [0.0, 0.0, 14.11], [0.0, 4.86, 16.4], [-9.16, 1.62, 16.4], [-6.87, 3.24, 16.4], [-6.87, 1.62, 18.69], [-6.87, 4.86, 18.69], [0.0, 0.0, 18.69], [-0.01, 4.85, 21.0], [-0.0, 1.62, 21.01], [-6.89, 3.24, 20.98], [-6.74, 1.64, 23.17], [-6.73, 4.82, 23.18], [-0.01, 6.47, 23.46], [-6.12, 1.61, 37.51], [-7.65, 3.23, 36.85], [-0.02, 6.47, 35.91], [-7.65, 1.61, 35.04], [-0.02, 6.47, 34.14], [-7.65, 6.47, 33.23], [-0.01, 1.61, 32.51], [-7.65, 3.23, 30.74], [-6.12, 1.61, 30.01], [-7.64, 1.6, 29.11], [-6.12, 6.47, 28.19], [-7.64, 1.59, 27.35], [-0.02, 1.61, 26.51], [-7.77, 6.47, 25.69], [-6.12, 4.85, 37.51], [-7.65, 6.47, 36.85], [-0.02, 3.23, 35.91], [-7.65, 4.85, 35.04], [-0.02, 3.23, 34.14], [-7.65, 3.23, 33.23], [-0.01, 4.85, 32.51], [-7.65, 6.47, 30.74], [-6.12, 4.85, 30.01], [-7.64, 4.86, 29.11], [-6.12, 3.23, 28.19], [-7.64, 4.87, 27.35], [-0.02, 4.85, 26.51], [-7.68, 3.23, 25.81], [-0.02, 1.61, 37.51], [-1.54, 3.23, 36.85], [-3.07, 6.47, 35.91], [-1.54, 1.61, 35.04], [-3.07, 6.47, 34.14], [-1.54, 6.47, 33.23], [-3.07, 1.61, 32.51], [-1.54, 3.23, 30.74], [-0.02, 1.61, 30.02], [-1.55, 1.6, 29.11], [-0.02, 6.47, 28.24], [-1.55, 1.59, 27.35], [-3.06, 1.59, 26.41], [-1.42, 6.47, 25.69], [-0.02, 4.85, 37.51], [-1.54, 6.47, 36.85], [-3.07, 3.23, 35.91], [-1.54, 4.85, 35.04], [-3.07, 3.23, 34.14], [-1.54, 3.23, 33.23], [-3.07, 4.85, 32.51], [-1.54, 6.47, 30.74], [-0.02, 4.85, 30.02], [-1.55, 4.86, 29.11], [-0.02, 3.23, 28.23], [-1.55, 4.87, 27.35], [-3.06, 4.87, 26.41], [-1.52, 3.23, 25.81], [-3.07, 1.61, 37.51], [-4.6, 3.23, 36.85], [-6.12, 6.47, 35.91], [-4.6, 1.61, 35.04], [-6.12, 6.47, 34.14], [-4.59, 6.47, 33.23], [-6.12, 1.61, 32.51], [-4.59, 3.23, 30.74], [-3.07, 1.61, 30.01], [-4.59, 1.6, 29.08], [-3.07, 6.47, 28.19], [-4.59, 1.58, 27.29], [-6.13, 1.59, 26.41], [-4.59, 6.47, 25.58], [-3.07, 4.85, 37.51], [-4.6, 6.47, 36.85], [-6.12, 3.23, 35.91], [-4.6, 4.85, 35.04], [-6.12, 3.23, 34.14], [-4.59, 3.23, 33.23], [-6.12, 4.85, 32.51], [-4.59, 6.47, 30.74], [-3.07, 4.85, 30.01], [-4.59, 4.86, 29.08], [-3.07, 3.23, 28.19], [-4.59, 4.87, 27.29], [-6.13, 4.87, 26.4], [-4.59, 3.23, 25.72]], "relaxed_positions_A": [[-4.58, 4.72, 7.3], [-4.58, 1.75, 7.29], [-2.28, 3.24, 7.32], [-2.29, 1.63, 9.55], [-2.29, 4.85, 9.55], [-4.58, 0.0, 9.47], [-4.58, 4.86, 11.82], [-4.58, 1.62, 11.82], [-2.29, 3.24, 11.82], [-2.29, 1.62, 14.11], [-2.29, 4.86, 14.11], [-4.58, 0.0, 14.11], [-4.58, 4.86, 16.4], [-4.58, 1.62, 16.4], [-2.29, 3.24, 16.4], [-2.29, 1.62, 18.69], [-2.29, 4.86, 18.69], [-4.58, 0.0, 18.69], [-4.58, 4.82, 20.9], [-4.58, 1.65, 20.9], [-2.29, 3.24, 20.91], [-2.41, 1.67, 23.19], [-2.42, 4.79, 23.19], [-4.59, 6.47, 23.17], [-9.15, 4.72, 7.3], [-9.16, 1.75, 7.29], [-6.86, 3.24, 7.32], [-6.87, 1.63, 9.55], [-6.87, 4.85, 9.55], [-0.0, 0.0, 9.47], [-9.16, 4.86, 11.82], [0.0, 1.62, 11.82], [-6.87, 3.24, 11.82], [-6.87, 1.62, 14.11], [-6.87, 4.86, 14.11], [0.0, 0.0, 14.11], [0.0, 4.86, 16.4], [-9.16, 1.62, 16.4], [-6.87, 3.24, 16.4], [-6.87, 1.62, 18.69], [-6.87, 4.86, 18.69], [0.0, 0.0, 18.69], [-0.0, 4.83, 21.03], [-0.0, 1.64, 21.03], [-6.87, 3.24, 20.91], [-6.76, 1.67, 23.19], [-6.75, 4.79, 23.19], [-0.01, 6.47, 23.47], [-6.12, 1.61, 37.58], [-7.65, 3.23, 36.92], [-0.02, 6.47, 35.99], [-7.65, 1.61, 35.12], [-0.02, 6.47, 34.22], [-7.65, 6.47, 33.31], [-0.01, 1.61, 32.59], [-7.65, 3.23, 30.81], [-6.12, 1.61, 30.09], [-7.64, 1.6, 29.18], [-6.12, 6.47, 28.27], [-7.64, 1.59, 27.42], [-0.01, 1.62, 26.56], [-7.77, 6.47, 25.76], [-6.12, 4.85, 37.58], [-7.65, 6.47, 36.92], [-0.02, 3.23, 35.99], [-7.65, 4.85, 35.12], [-0.02, 3.23, 34.22], [-7.65, 3.23, 33.31], [-0.01, 4.85, 32.59], [-7.65, 6.47, 30.81], [-6.12, 4.85, 30.09], [-7.64, 4.86, 29.18], [-6.11, 3.23, 28.26], [-7.64, 4.87, 27.42], [-0.01, 4.84, 26.56], [-7.67, 3.23, 25.85], [-0.02, 1.61, 37.58], [-1.54, 3.23, 36.92], [-3.07, 6.47, 35.99], [-1.54, 1.61, 35.12], [-3.07, 6.47, 34.22], [-1.54, 6.47, 33.31], [-3.07, 1.61, 32.59], [-1.54, 3.23, 30.81], [-0.01, 1.61, 30.1], [-1.55, 1.6, 29.18], [-0.01, 6.47, 28.3], [-1.55, 1.59, 27.42], [-3.05, 1.6, 26.48], [-1.42, 6.47, 25.76], [-0.02, 4.85, 37.58], [-1.54, 6.47, 36.92], [-3.07, 3.23, 35.99], [-1.54, 4.85, 35.12], [-3.07, 3.23, 34.22], [-1.54, 3.23, 33.31], [-3.07, 4.85, 32.59], [-1.54, 6.47, 30.81], [-0.01, 4.85, 30.1], [-1.55, 4.86, 29.18], [-0.01, 3.23, 28.3], [-1.55, 4.87, 27.42], [-3.05, 4.86, 26.48], [-1.52, 3.23, 25.86], [-3.07, 1.61, 37.58], [-4.6, 3.23, 36.92], [-6.12, 6.47, 35.99], [-4.6, 1.61, 35.12], [-6.12, 6.47, 34.22], [-4.59, 6.47, 33.31], [-6.12, 1.61, 32.59], [-4.59, 3.23, 30.81], [-3.07, 1.61, 30.09], [-4.59, 1.6, 29.15], [-3.07, 6.47, 28.27], [-4.59, 1.59, 27.36], [-6.14, 1.6, 26.48], [-4.59, 6.47, 25.68], [-3.07, 4.85, 37.58], [-4.6, 6.47, 36.92], [-6.12, 3.23, 35.99], [-4.6, 4.85, 35.12], [-6.12, 3.23, 34.22], [-4.59, 3.23, 33.31], [-6.12, 4.85, 32.59], [-4.59, 6.47, 30.81], [-3.07, 4.85, 30.09], [-4.59, 4.86, 29.15], [-3.08, 3.23, 28.26], [-4.59, 4.87, 27.36], [-6.14, 4.86, 26.48], [-4.59, 3.23, 25.78]], "largest_force_eV_per_A": 0.026}, "run_times": ["structure search with the learned potential PET-MAD and D3 (132 atoms): 124 s on 16 vCPUs (AMD EPYC).", "r²SCAN+rVV10 potentials and edges of a bulk crystal in our DFT code (3 atoms): 4 s on 16 vCPUs (AMD EPYC).", "HSE06 band edges of a bulk crystal in our DFT code (3 atoms): 6 s on 16 vCPUs (AMD EPYC).", "r²SCAN+rVV10 relaxation of a slab in our DFT code, 3 runs (48 to 132 atoms): 46 to 283 s each on 16 vCPUs (AMD EPYC, Intel Xeon).", "r²SCAN+rVV10 single point of a slab in our DFT code, 3 runs (48 to 132 atoms): 57 to 247 s each on 16 vCPUs (AMD EPYC, Intel Xeon)."]}